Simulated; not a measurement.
{"series": "The size of F on a site of C in crystals with a gap, at the charge +3", "what_changes": "the host", "about": "These values are gathered from the members' own records, and the series may have further members that aren't given here. A pair of members is compared in the methods that have both. The methods disagree on it if two put it in opposite orders, each by more than any stated margin, and it's otherwise too close to tell if one is within that margin. Signs are counted likewise. A percentage is null where the mean size is within the margin. Agreement between methods doesn't show that they're right.", "quantities": [{"quantity": "the relaxation volume with the Fermi level tied to the conduction band's edge, in Å³", "methods_and_checks": ["Plane-wave PAW DFT, from supercells' stresses, with each method on its own lattice. Against measurements, and as a share of their mean size, HSE06 missed the volumes of 12 dopants in Si, Ge, GaAs and diamond by 20% on average, the pressure shifts of 16 levels in Si, Ge, GaAs and InP by 19%, and the traceless dipoles of 6 defects in Si and diamond by 26%, with every clear sign right. Most of those levels' shifts are largely the band's own. No other host was checked, and so no oxide or nitride."], "members": [{"member": "3C-SiC", "HSE06": 3.3, "DD-r²SCAN": 3.5, "r²SCAN": 3.6}, {"member": "4H-SiC", "HSE06": 5.8, "DD-r²SCAN": 6.1, "r²SCAN": 6.2}], "agreement": {"margin": 0.7, "all methods": {"on_each_member's_sign": {"agree": 2, "disagree": 0}, "on_each_pair's_order": {"agree": 1, "disagree": 0}}, "DD-r²SCAN against HSE06": {"on_each_member's_sign": {"agree": 2, "disagree": 0}, "on_each_pair's_order": {"agree": 1, "disagree": 0}, "mean_difference": 0.25, "mean_absolute_difference_as_percent_of_the_mean_size": 5.5, "mean_absolute_difference_in_changes_between_members_as_percent_of_their_mean_size": 4.0}, "r²SCAN against HSE06": {"on_each_member's_sign": {"agree": 2, "disagree": 0}, "on_each_pair's_order": {"agree": 1, "disagree": 0}, "mean_difference": 0.35, "mean_absolute_difference_as_percent_of_the_mean_size": 7.7, "mean_absolute_difference_in_changes_between_members_as_percent_of_their_mean_size": 4.0}}}]}